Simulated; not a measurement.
{"formula": "Au2B2Se3S", "space_group": "C2", "property": "effective masses", "method": {"name": "r²SCAN without spin–orbit coupling or phonons, as the bare bands' conductivity masses, averaged over each edge's carriers at 300 K", "program": "The DFT code and BoltzTraP2 26.3.1", "known_error": "In our tests against HSE06 with spin–orbit coupling, r²SCAN's mean masses were 8% off for the electrons of 12 semiconductors and 13% off for the holes of nine, which were mostly too light."}, "notes": ["A carrier's mass is the harmonic mean over directions.", "The distance to the next band is the least at one k-point, among the states within 0.1 eV of the edge.", "Spin–orbit coupling on its heavy atoms can change the masses markedly.", "Coordinates of k are in the reciprocal axes of the conventional cell.", "The remaining notes are on the crystal's structure and ground state.", "The gap in r²SCAN is typically 20 to 30% too narrow, by our tests."], "caution": "Some of these results are doubtful; see the notes after them.", "values": {"electron_mass_mₑ": 0.22, "electron_masses_by_direction_mₑ": {"at 10° from a": 0.19, "along b": 0.22, "at 10° from the normal to the ab plane": 0.26}, "electron_density_of_states_mass_mₑ": 0.21, "effective_density_of_conduction_states_at_300_K_per_cm3": 2.4e+18, "conduction_bottom_at": "Γ", "distance_to_the_next_conduction_band_eV": 0.46, "hole_mass_mₑ": 0.7, "hole_masses_by_direction_mₑ": {"at 15° from the normal to the ab plane": 0.5, "along b": 0.72, "at 15° from a": 1.1}, "hole_density_of_states_mass_mₑ": 1.9, "effective_density_of_valence_states_at_300_K_per_cm3": 6.5e+19, "valence_top_at": "near k = (0, 0.67, 0)", "distance_to_the_next_valence_band_eV": 0.46}, "structure": {"cell": {"a": 10.797, "b": 5.687, "c": 5.507, "beta": 120.98}, "sites": [["Au", "4c", 0.1133, 0, 0.7947], ["B", "4c", 0.1219, 0.5025, 0.3771], ["Se", "2a", 0, 0.69, 0], ["Se", "4c", 0.2313, 0.2325, 0.3024], ["S", "2b", 0, 0.3539, 0.5]], "relaxed_in": "r²SCAN", "starting_structure": "a guess, made by putting other elements into a structure that a learned potential had relaxed, and scaling its cell"}, "ground_state": {"method": "r²SCAN", "program": "dft", "energy_above_hull_meV_per_atom": 235, "magnetic_order": "none"}, "notes_on_the_results": {"notes": ["HSE06 puts the valence top at Γ, so the holes' masses may differ from these.", "The remaining notes are on the crystal's structure and ground state.", "The crystal's relaxation moved far from the starting structure."]}, "run_times": {"this_property": ["r²SCAN single point with band energies, 2 runs (8 atoms, 4×4×4 k-mesh): 10 s (bands at 1 k-point) and 26 s (bands at 112 k-points) on 4 vCPUs (AMD EPYC).", "r²SCAN single point with band energies, 4 runs (8 atoms, 4×4×4 k-mesh): from 9 s (bands at 320 k-points) to 19 s (bands at 257 k-points) on 16 vCPUs (AMD EPYC), summing to 54 s.", "BoltzTraP2, band interpolation and Boltzmann transport (8 atoms, 3 bands, 627 irreducible k-points): 8 s on 4 vCPUs (Intel Xeon).", "Together these used 17 vCPU-minutes."]}}